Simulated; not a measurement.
{"material": "Fm-3m LaMg₃(111) on P-3m1 La₂O₂Se(0001)", "family": "metals on semiconductors and insulators", "design": {"substrate": "La2O2Se", "film": "LaMg3", "fit": 1}, "method": "One abrupt interface between two stoichiometric slabs in vacuum, at 0 K, with the film strained to the substrate. Indices are on the axes of each space group's standard setting. Each crystal was relaxed beforehand in r²SCAN+rVV10 in VASP. The learned potential PET-MAD ranked its faces and endings, and with D3 chose the arrangement, and but for magnetic metals and some other magnets set the film's thinning and inner displacements and each slab's far face, which DFT holds as they are. r²SCAN+rVV10 in our DFT code (PAW, 480 eV, dipole correction) relaxed up to 6 Å on each side of the interface, and the same atoms of each slab alone, for up to three pairs of endings. The values are those of the pair with the highest work of separation less the cost of its two cuts, which is the potential's less what the bare slabs gain in DFT. Band edges are those of the unstrained bulk crystals in HSE06, plus any spin–orbit shift from r²SCAN in VASP, lined up by the atoms' potentials in each slab's middle, and followed to the interface along any field there.", "check_against_measurements": {"summary": "The barriers were compared with published measurements on 249 pairs, whatever face was measured and with a pair's two barriers related by its measured gap, and were 0.45 eV off for electrons and 0.53 for holes (root mean square), with the largest misses on wide gaps. Their differences between two substrates under one metal beat predicting none, though for electrons only narrowly without the gaps of over 5 eV, but those between two metals on one substrate didn't: they were 0.44 eV off against 0.38, though 70% of those measured at 0.2 eV or more had the right sign. The works were compared with those of 62 pairs, mostly from liquid drops on ceramics or glass and then raised by 28% (the median by which the solid metals' calculated surface energies exceed their liquids' measured surface tensions), and were 0.76 J/m² too high on average, most of all on nitrides, SiC and diamond, and their differences were worse than predicting none (1.04 against 0.54 J/m²). The dipole is unchecked. Where two metals' barriers were calculated to differ by 0.65 eV or more, the measured difference was typically a third of that, so a ranking of metals is the calculation's, and may not hold in real contacts. The 25 electron barriers that were calculated at 0.6 eV or less, with 1.5 eV or more for holes, were 0.5 eV too low on average. About a fifth of the library was added after this comparison: most of its magnets, ordered alloys and semimetals, every crystal of over 24 atoms, and those with Pr, Nd or a noble gas. Eleven electron barriers with those metals, seven of them Cr's, were then 0.77 eV off, or 0.43 without Cr on BN, which was 2.2 eV too low. Three more were stopped unfinished.", "properties": {"electron barrier": {"bar": "missed, with an error in a change of substrate of 0.63 eV, against a bar of 0.40 and 1.31 for predicting no change", "least_change_taken_as_resolved": "0.65 eV"}, "hole barrier": {"bar": "missed, with an error in a change of substrate of 0.80 eV, against a bar of 0.40 and 1.71 for predicting no change", "least_change_taken_as_resolved": "0.8 eV"}}, "failed": {"a barrier's change between two metals on one substrate": "an error of 0.44 eV, against a bar of 0.40 and 0.38 for predicting no change", "work of separation": "an error in a change of 1.04 J/m², against a bar of 0.45 and 0.54 for predicting no change"}}, "known_limit": "Against measurements of liquid metals on crystals with a gap, this method's works of separation did worse than predicting no change. They are those of ideal, clean faces, and can be many times the measured ones, above all on diamond, SiC and nitrides.", "warnings": ["Nothing tests how far the two crystals would react in time, or whether this interface could be grown. Other faces, endings or oxygen contents can give very different values."], "caution": "Some of these results are doubtful; see the notes after them.", "substrate": {"formula": "La2O2Se", "space_group": "P-3m1", "lattice_lengths_A": [4.074, 4.074, 7.153], "face": "(0001)", "cells_in_the_ending": 1, "outer_planes_before_relaxing": "O, La at 0.6 Å, Se at 2.7 Å", "on_the_relaxed_bare_face": "each element's outermost atom lies at a depth of 0.0 Å for O, 0.6 Å for La and 2.6 Å for Se", "hse06_gap_eV": 3.26, "r2scan_rvv10_gap_without_spin_orbit_coupling_eV": 2.71, "spin_orbit_coupling_included": true, "bare_ionisation_energy_eV": 4.81, "bare_electron_affinity_eV": 1.55}, "film": {"formula": "LaMg3", "space_group": "Fm-3m", "lattice_lengths_A": [7.47, 7.47, 7.47], "face": "(111)", "cells_in_the_ending": 1, "outer_planes_before_relaxing": "Mg, La at 1.1 Å, Mg at 2.2 Å", "on_the_relaxed_bare_face": "each element's outermost atom lies at a depth of 0.0 Å for Mg and 1.7 Å for La", "note": "The lattice lengths are the unstrained crystal's, and the bare levels the strained film's.", "bare_work_function_eV": 3.58}, "fit": "4 cells of LaMg₃(111) on 7 of La₂O₂Se(0001), with [1-10] along [5-4-10], in 100.6 Å² and 153 atoms; the film is strained by +2.0% and +2.0% in the plane and −0.7% along its normal", "values": {"electron_barrier_eV": 0.53, "hole_barrier_eV": 2.73, "work_of_separation_J_per_m2": 1.06, "shortest_distance_across_A": 2.03, "interface_dipole_eV": 1.5}, "standard_errors": {}, "definitions": {"electron_barrier_eV": "The substrate's conduction edge less the Fermi level.", "hole_barrier_eV": "The Fermi level less the substrate's valence edge.", "work_of_separation_J_per_m2": "The energy to part the interface into two relaxed slabs, with the film still strained.", "shortest_distance_across_A": "The shortest distance between an atom of the substrate and one of the film.", "interface_dipole_eV": "How far joining raises the film's levels against the substrate's, from where a common vacuum level puts them."}, "search": ["the learned potential PET-MAD, with D3's dispersion, relaxed 48 placings of 3 pairs of endings, and has a work of separation of 1.24 J/m² for this one", "La₂O₂Se ends, before relaxing and in one cell of its face, in O, La at 0.6 Å, Se at 2.7 Å", "LaMg₃ ends, before relaxing and in one cell of its face, in Mg, La at 1.1 Å, Mg at 2.2 Å"], "other_endings": ["in the same DFT with LaMg₃ ending in Mg, Mg at 1.1 Å, Mg at 2.2 Å, which ranks 0.14 J/m² behind: electron barrier 0.51 eV, hole barrier 2.75 eV, dipole +0.77 eV and work of separation 0.94 J/m², with a bare work function of 2.82 eV for LaMg₃ and Mg–O nearest across (its joined cell's furthest atom, of Mg, moved 1.81 Å; less sure, for a rearranged joined cell)", "in the same DFT with LaMg₃ ending in La, Mg at 1.1 Å, Mg at 2.2 Å, which ranks 0.14 J/m² behind: electron barrier 0.49 eV, hole barrier 2.77 eV, dipole +0.44 eV and work of separation 0.94 J/m², with a bare work function of 2.48 eV for LaMg₃ and La–O nearest across (its joined cell's furthest atom, of La, moved 0.67 Å)"], "bonding": "shortest distance across 2.03 Å (Mg–O, the film's atom first); contacts within 1.17 times their covalent radii and 0.7 Å of both atoms' shortest: Mg–O 4.0 per nm² at 2.03–2.11 Å, La–O 4.0 per nm² at 2.31–2.37 Å", "structure": {"cell_A": [[-2.037, 10.585, 0.0], [-8.148, -7.056, 0.0], [0.0, 0.0, 46.08]], "symbols": "O La Se La O O La Se La O O La Se La O O La Se La O O La Se La O O La Se La O O La Se La O O La Se La O O La Se La O O La Se La O O La Se La O O La Se La O O La Se La O O La Se La O O La Se La O O La Se La O O La Se La O O La Se La O O La Se La O O La Se La O O La Se La O Mg Mg La Mg Mg Mg La Mg Mg Mg La Mg Mg Mg La Mg Mg Mg La Mg Mg Mg La Mg Mg Mg La Mg Mg Mg La Mg Mg Mg La Mg Mg Mg La Mg Mg Mg La Mg Mg Mg La Mg", "substrate_atoms": 105, "positions_from_the_learned_potential_A": [[-6.11, -1.18, 6.68], [-4.08, -2.35, 7.22], [-6.11, -3.53, 9.3], [-6.11, -1.18, 11.38], [-4.07, -2.35, 12.01], [-6.11, -1.18, 13.78], [-4.07, -2.35, 14.41], [-6.11, -3.53, 16.47], [-6.11, -1.18, 18.53], [-4.07, -2.35, 19.16], [-6.11, -1.18, 20.93], [-4.08, -2.34, 21.51], [-6.19, -3.57, 23.65], [-6.14, -1.21, 25.61], [-4.13, -2.32, 26.21], [-8.15, 2.35, 6.68], [-6.11, 1.18, 7.22], [-8.15, 0.0, 9.3], [-8.15, 2.35, 11.38], [-6.11, 1.18, 12.01], [-8.15, 2.35, 13.78], [-6.11, 1.18, 14.41], [-8.15, 0.0, 16.47], [-8.15, 2.35, 18.53], [-6.11, 1.18, 19.16], [-8.15, 2.35, 20.93], [-6.1, 1.18, 21.52], [-8.13, -0.02, 23.62], [-8.21, 2.18, 25.74], [-6.05, 1.05, 26.42], [-4.08, 2.35, 6.68], [-2.04, 1.18, 7.22], [-4.07, 0.0, 9.3], [-4.07, 2.35, 11.38], [-2.04, 1.18, 12.01], [-4.07, 2.35, 13.78], [-2.04, 1.18, 14.41], [-4.07, 0.0, 16.47], [-4.07, 2.35, 18.53], [-2.04, 1.18, 19.16], [-4.07, 2.35, 20.93], [-2.04, 1.17, 21.53], [-4.07, 0.0, 23.67], [-4.14, 2.43, 25.59], [-2.1, 1.24, 26.31], [-6.11, 5.88, 6.68], [-4.08, 4.7, 7.22], [-6.11, 3.53, 9.3], [-6.11, 5.88, 11.38], [-4.07, 4.7, 12.01], [-6.11, 5.88, 13.78], [-4.07, 4.7, 14.41], [-6.11, 3.53, 16.47], [-6.11, 5.88, 18.53], [-4.07, 4.7, 19.16], [-6.11, 5.88, 20.93], [-4.08, 4.71, 21.51], [-6.21, 3.52, 23.68], [-5.93, 6.06, 25.32], [-4.04, 4.81, 26.23], [-8.15, -4.71, 6.68], [-8.15, 4.7, 7.22], [-0.0, 0.0, 9.3], [-8.15, -4.7, 11.38], [-8.15, 4.7, 12.01], [-8.15, -4.7, 13.78], [-8.15, 4.7, 14.41], [0.0, 0.0, 16.47], [-8.15, -4.7, 18.53], [-8.15, 4.7, 19.16], [-8.15, -4.7, 20.93], [-8.17, 4.7, 21.52], [-2.05, 10.56, 23.71], [-8.19, -4.8, 25.74], [-9.06, 4.05, 26.93], [-2.04, 5.88, 6.68], [-8.15, -2.35, 7.22], [-2.04, 3.53, 9.3], [-2.04, 5.88, 11.38], [-8.15, -2.35, 12.01], [-2.04, 5.88, 13.78], [-8.15, -2.35, 14.41], [-2.04, 3.53, 16.47], [-2.04, 5.88, 18.53], [-8.15, -2.35, 19.16], [-2.04, 5.88, 20.93], [-8.16, -2.36, 21.51], [-2.03, 3.49, 23.63], [-2.01, 5.83, 25.55], [-8.22, -2.41, 26.46], [-2.04, -1.18, 6.68], [-2.04, 8.23, 7.22], [-4.07, 7.06, 9.3], [-2.04, -1.18, 11.38], [-2.04, 8.23, 12.01], [-2.04, -1.18, 13.78], [-2.04, 8.23, 14.41], [-4.07, 7.06, 16.47], [-2.04, -1.18, 18.53], [-2.04, 8.23, 19.16], [-2.04, -1.18, 20.93], [-2.02, 8.25, 21.5], [-3.97, 7.18, 23.57], [-2.07, -1.12, 25.82], [-2.11, 8.18, 26.36], [-6.57, -4.75, 39.4], [-9.62, 2.89, 38.8], [-6.57, 3.48, 37.68], [-6.57, -4.75, 36.49], [-9.63, 2.89, 35.51], [-6.57, 3.48, 34.39], [-6.57, -4.75, 33.35], [-9.6, 2.78, 32.38], [-6.65, 3.47, 31.21], [-6.09, -4.43, 30.22], [-9.69, 3.41, 29.16], [-7.37, 4.7, 27.84], [-7.58, 0.54, 39.4], [-8.6, -2.4, 38.8], [-5.55, -1.81, 37.68], [-7.59, 0.54, 36.49], [-8.61, -2.4, 35.51], [-5.55, -1.81, 34.39], [-7.59, 0.54, 33.35], [-8.62, -2.39, 32.19], [-5.64, -1.61, 31.19], [-8.25, 0.59, 30.28], [-8.4, -2.44, 28.77], [-4.51, -2.69, 28.17], [-2.49, -1.22, 39.4], [-5.55, 6.42, 38.8], [-2.5, 7.01, 37.68], [-2.5, -1.22, 36.49], [-5.55, 6.42, 35.51], [-2.5, 7.01, 34.39], [-2.5, -1.22, 33.35], [-5.61, 6.48, 31.98], [-2.69, 6.9, 31.34], [-2.57, -1.21, 29.94], [-4.43, 5.09, 28.53], [-2.33, 7.54, 28.26], [-3.51, 4.07, 39.4], [-4.53, 1.13, 38.8], [-1.48, 1.72, 37.68], [-3.51, 4.07, 36.49], [-4.53, 1.13, 35.51], [-1.48, 1.72, 34.39], [-3.52, 4.07, 33.35], [-4.53, 1.11, 32.17], [-1.12, 1.57, 31.44], [-3.17, 3.14, 30.4], [-5.67, 1.17, 28.71], [-2.31, 1.49, 28.28]], "relaxed_positions_A": [[-6.11, -1.18, 6.68], [-4.08, -2.35, 7.22], [-6.11, -3.53, 9.3], [-6.11, -1.18, 11.38], [-4.07, -2.35, 12.01], [-6.11, -1.18, 13.78], [-4.07, -2.35, 14.41], [-6.11, -3.53, 16.47], [-6.11, -1.18, 18.53], [-4.07, -2.35, 19.16], [-6.11, -1.18, 20.93], [-4.08, -2.35, 21.55], [-6.18, -3.57, 23.63], [-6.13, -1.25, 25.64], [-4.09, -2.28, 26.22], [-8.15, 2.35, 6.68], [-6.11, 1.18, 7.22], [-8.15, 0.0, 9.3], [-8.15, 2.35, 11.38], [-6.11, 1.18, 12.01], [-8.15, 2.35, 13.78], [-6.11, 1.18, 14.41], [-8.15, 0.0, 16.47], [-8.15, 2.35, 18.53], [-6.11, 1.18, 19.16], [-8.15, 2.35, 20.93], [-6.1, 1.18, 21.56], [-8.11, -0.01, 23.63], [-8.2, 2.22, 25.82], [-6.03, 1.0, 26.45], [-4.08, 2.35, 6.68], [-2.04, 1.18, 7.22], [-4.07, 0.0, 9.3], [-4.07, 2.35, 11.38], [-2.04, 1.18, 12.01], [-4.07, 2.35, 13.78], [-2.04, 1.18, 14.41], [-4.07, 0.0, 16.47], [-4.07, 2.35, 18.53], [-2.04, 1.18, 19.16], [-4.07, 2.35, 20.93], [-2.03, 1.16, 21.57], [-4.07, -0.0, 23.65], [-4.15, 2.43, 25.61], [-2.14, 1.27, 26.34], [-6.11, 5.88, 6.68], [-4.08, 4.7, 7.22], [-6.11, 3.53, 9.3], [-6.11, 5.88, 11.38], [-4.07, 4.7, 12.01], [-6.11, 5.88, 13.78], [-4.07, 4.7, 14.41], [-6.11, 3.53, 16.47], [-6.11, 5.88, 18.53], [-4.07, 4.7, 19.16], [-6.11, 5.88, 20.93], [-4.08, 4.71, 21.55], [-6.19, 3.52, 23.63], [-5.91, 6.06, 25.37], [-4.03, 4.81, 26.25], [-8.15, -4.71, 6.68], [-8.15, 4.7, 7.22], [-0.0, 0.0, 9.3], [-8.15, -4.7, 11.38], [-8.15, 4.7, 12.01], [-8.15, -4.7, 13.78], [-8.15, 4.7, 14.41], [0.0, 0.0, 16.47], [-8.15, -4.7, 18.53], [-8.15, 4.7, 19.16], [-8.15, -4.7, 20.93], [-8.16, 4.7, 21.56], [-2.02, 10.56, 23.68], [-8.19, -4.8, 25.78], [-9.35, 3.89, 27.03], [-2.04, 5.88, 6.68], [-8.15, -2.35, 7.22], [-2.04, 3.53, 9.3], [-2.04, 5.88, 11.38], [-8.15, -2.35, 12.01], [-2.04, 5.88, 13.78], [-8.15, -2.35, 14.41], [-2.04, 3.53, 16.47], [-2.04, 5.88, 18.53], [-8.15, -2.35, 19.16], [-2.04, 5.88, 20.93], [-8.15, -2.36, 21.55], [-2.03, 3.49, 23.61], [-2.01, 5.82, 25.56], [-8.24, -2.41, 26.47], [-2.04, -1.18, 6.68], [-2.04, 8.23, 7.22], [-4.07, 7.06, 9.3], [-2.04, -1.18, 11.38], [-2.04, 8.23, 12.01], [-2.04, -1.18, 13.78], [-2.04, 8.23, 14.41], [-4.07, 7.06, 16.47], [-2.04, -1.18, 18.53], [-2.04, 8.23, 19.16], [-2.04, -1.18, 20.93], [-2.01, 8.25, 21.54], [-3.97, 7.16, 23.53], [-2.02, -1.1, 25.89], [-2.13, 8.11, 26.36], [-6.62, -4.72, 39.54], [-9.68, 2.93, 38.94], [-6.62, 3.52, 37.81], [-6.63, -4.72, 36.63], [-9.68, 2.92, 35.64], [-6.63, 3.51, 34.53], [-6.63, -4.72, 33.49], [-9.64, 2.83, 32.51], [-6.66, 3.48, 31.32], [-6.18, -4.5, 30.31], [-9.7, 3.33, 29.28], [-7.62, 4.84, 27.76], [-7.64, 0.57, 39.54], [-8.66, -2.37, 38.94], [-5.61, -1.78, 37.81], [-7.64, 0.57, 36.63], [-8.66, -2.37, 35.64], [-5.61, -1.78, 34.53], [-7.65, 0.57, 33.49], [-8.68, -2.35, 32.25], [-5.68, -1.63, 31.29], [-8.2, 0.58, 30.4], [-8.41, -2.4, 28.8], [-4.55, -2.69, 28.21], [-2.55, -1.19, 39.54], [-5.6, 6.45, 38.94], [-2.55, 7.04, 37.81], [-2.55, -1.19, 36.63], [-5.61, 6.45, 35.64], [-2.55, 7.04, 34.53], [-2.55, -1.19, 33.49], [-5.66, 6.5, 32.05], [-2.72, 6.98, 31.41], [-2.61, -1.26, 30.03], [-4.54, 5.04, 28.55], [-2.27, 7.48, 28.3], [-3.57, 4.1, 39.54], [-4.58, 1.16, 38.94], [-1.53, 1.75, 37.81], [-3.57, 4.1, 36.63], [-4.59, 1.16, 35.64], [-1.53, 1.75, 34.53], [-3.57, 4.1, 33.49], [-4.59, 1.15, 32.24], [-1.19, 1.57, 31.52], [-3.17, 3.26, 30.5], [-5.65, 1.12, 28.73], [-2.29, 1.52, 28.35]], "largest_force_eV_per_A": 0.067}, "notes_on_the_results": {"warnings": ["The joined cell has rearranged, moving an atom of O in La₂O₂Se by 1.6 Å and an atom of La in LaMg₃ by 1.9 Å, and another search could end elsewhere.", "Alone, the slab of LaMg₃ has rearranged, moving an atom of Mg by 3.4 Å. Its bare levels are that slab's, and the work is measured against it.", "In the joined cell, through much of the slab of LaMg₃, some distances between neighbours have changed by about 0.4 Å beyond any strain, so it may no longer have the structure that is named."]}, "run_times": ["structure search with the learned potential PET-MAD and D3 (153 atoms): 376 s on 16 vCPUs (AMD EPYC).", "r²SCAN+rVV10 potentials and edges of a bulk crystal in our DFT code (5 atoms): 5 s on 16 vCPUs (AMD EPYC).", "HSE06 band edges of a bulk crystal in our DFT code (5 atoms): 7 s on 16 vCPUs (AMD EPYC).", "r²SCAN+rVV10 relaxation of a slab in our DFT code, 7 runs (48 to 153 atoms): 35 to 789 s each on 16 vCPUs (Intel Xeon).", "r²SCAN+rVV10 single point of a slab in our DFT code, 6 runs (48 to 153 atoms): 48 to 787 s each on 16 vCPUs (Intel Xeon).", "r²SCAN+rVV10 single point of a slab in our DFT code (153 atoms): 1,013 s on 60 vCPUs (AMD EPYC).", "r²SCAN+rVV10 single point of a slab in our DFT code, with no result as it stopped with an error, 2 runs: 971 to 1,019 s each on 16 vCPUs (Intel Xeon)."]}